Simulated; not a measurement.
{"formula": "Fr2ZrS3", "space_group": "Cmcm", "property": "Bader charges", "method": {"name": "r²SCAN+rVV10, with Bader's analysis of the density", "program": "our DFT code", "known_error": "In our tests on over 100 crystals, our DFT code's and VASP's mean charges of an element differed by 0.01 e in the median, and by about 0.3 e at most, in perchlorates, where our DFT code's match a calculation with all the electrons."}, "notes": ["A Bader charge is not an oxidation state: in a salt it's usually smaller, and in an alloy it also counts how the atoms share the space.", "Our own script averages the atoms' charges, and gives any maximum of the density on a bond between two like atoms of a non-metal or metalloid to those atoms.", "The values leave out spin–orbit coupling.", "The remaining notes are on the crystal's structure and ground state.", "Nearly all the compounds of Fr from which the hull is built are copies of like elements' compounds, so a missing competing phase is likelier than usual.", "The gap in r²SCAN+rVV10 is typically 20 to 30% too narrow, by our tests."], "values": {"mean_charges_e": {"Fr": 0.82, "Zr": 2.11, "S": -1.25}, "mean_basin_volumes_Å3": {"Fr": 43.1, "Zr": 13.8, "S": 35.5}}, "structure": {"cell": {"a": 12.953, "b": 9.289, "c": 6.865}, "sites": [["Fr", "8g", 0.1563, 0.1584, 0.25], ["Zr", "4c", 0, 0.581, 0.25], ["S", "4c", 0, 0.8355, 0.25], ["S", "8e", 0.3685, 0, 0]], "relaxed_in": "r²SCAN+rVV10", "starting_structure": "a guess, made by putting other elements into another crystal's structure, with its cell estimated from like compounds, by learned potentials and a fit to DFT's volumes"}, "ground_state": {"method": "r²SCAN+rVV10", "program": "our DFT code", "energy_above_hull_meV_per_atom": 0, "magnetic_order": "none"}, "run_times": {"this_property": ["Our DFT code, r²SCAN+rVV10 single point with Bader charges (12 atoms, 90 k-points): 74 s on 4 vCPUs (Intel Xeon)."]}}